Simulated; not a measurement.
{"series": "Adsorption of the hydrides of Si, P, S and Cl on Si(111), with one H on each top Si atom, beyond DFT", "what_changes": "the element", "about": "These values are gathered from the members' own records, and the series may have further members that aren't given here. A pair of members is compared in the methods that have both. The methods disagree on it if two put it in opposite orders, each by more than any stated margin, and it's otherwise too close to tell if one is within that margin. Signs are counted likewise. A percentage is null where the mean size is within the margin. Agreement between methods doesn't show that they're right.", "quantities": [{"quantity": "adsorption energy, in eV", "methods_and_checks": ["Plane-wave PAW DFT, with one adsorbate in a periodic slab's cell. A learned potential proposed the poses, r²SCAN+rVV10 relaxed the best, and the other functionals took its lowest structure, which they relaxed again on metals and left as it was elsewhere, so another form may be lower in them. Each value is for the lowest structure found in which the adsorbate stays whole, counted from the clean slab and the free adsorbate, and is negative for binding. A member that reacted in every start, or in effect in its lowest structure, is missing. Reactions weren't searched for and no barrier was calculated, so a member with no remark on a lower product may be only metastable too. Members can also differ in their cell, as each one's coverage shows, and unlike surfaces in their slab's thickness and in how fully they're ended. The methods beyond DFT are single points on r²SCAN+rVV10's structures. The RPA takes the whole slab and PBEsol's orbitals, and rSE adds renormalised single excitations. A CCSD(T)-corrected value is RPA+rSE's on the slab, or failing that r²SCAN+rVV10's, plus CCSD(T)'s difference from it on a capped cluster."], "members": [{"member": "SiH4", "note": "0.9 per nm²; no bond to the surface; in r²SCAN+rVV10 its class is unchecked against measurements; in CCSD(T) its class is unchecked against measurements", "CCSD(T)-corrected": -0.14, "RPA+rSE": -0.13, "RPA": -0.1, "r²SCAN+rVV10": -0.12, "rev-vdW-DF2": -0.14, "RPBE-D3": -0.14, "HSE06-D3": -0.21, "ωB97M-V": -0.17}, {"member": "PH3", "note": "0.9 per nm²; no bond to the surface; in r²SCAN+rVV10 its class is unchecked against measurements; in CCSD(T) its class is unchecked against measurements", "CCSD(T)-corrected": -0.13, "RPA+rSE": -0.13, "RPA": -0.1, "r²SCAN+rVV10": -0.12, "rev-vdW-DF2": -0.14, "RPBE-D3": -0.14, "HSE06-D3": -0.2, "ωB97M-V": -0.16}, {"member": "H2S", "note": "0.9 per nm²; no bond to the surface; in r²SCAN+rVV10 its class is unchecked against measurements; in CCSD(T) its class is unchecked against measurements", "CCSD(T)-corrected": -0.13, "RPA+rSE": -0.12, "RPA": -0.09, "r²SCAN+rVV10": -0.12, "rev-vdW-DF2": -0.13, "RPBE-D3": -0.14, "HSE06-D3": -0.18, "ωB97M-V": -0.14}, {"member": "HCl", "note": "0.9 per nm²; no bond to the surface; in r²SCAN+rVV10 its class is unchecked against measurements; in CCSD(T) its class is unchecked against measurements", "CCSD(T)-corrected": -0.11, "RPA+rSE": -0.11, "RPA": -0.07, "r²SCAN+rVV10": -0.12, "rev-vdW-DF2": -0.13, "RPBE-D3": -0.14, "HSE06-D3": -0.17, "ωB97M-V": -0.12}], "agreement": {"margin": 0.05, "all methods": {"on_each_member's_sign": {"agree": 4, "disagree": 0}, "on_each_pair's_order": {"agree": 0, "disagree": 0, "too_close_to_tell": 6}}, "RPA+rSE against CCSD(T)-corrected": {"on_each_member's_sign": {"agree": 4, "disagree": 0}, "on_each_pair's_order": {"agree": 0, "disagree": 0, "too_close_to_tell": 6}, "mean_difference": 0.005, "mean_absolute_difference_as_percent_of_the_mean_size": 3.9, "mean_absolute_difference_in_changes_between_members_as_percent_of_their_mean_size": null}, "RPA against CCSD(T)-corrected": {"on_each_member's_sign": {"agree": 4, "disagree": 0}, "on_each_pair's_order": {"agree": 0, "disagree": 0, "too_close_to_tell": 6}, "mean_difference": 0.0375, "mean_absolute_difference_as_percent_of_the_mean_size": 29.4, "mean_absolute_difference_in_changes_between_members_as_percent_of_their_mean_size": null}, "r²SCAN+rVV10 against CCSD(T)-corrected": {"on_each_member's_sign": {"agree": 4, "disagree": 0}, "on_each_pair's_order": {"agree": 0, "disagree": 0, "too_close_to_tell": 6}, "mean_difference": 0.0075, "mean_absolute_difference_as_percent_of_the_mean_size": 9.8, "mean_absolute_difference_in_changes_between_members_as_percent_of_their_mean_size": null}, "rev-vdW-DF2 against CCSD(T)-corrected": {"on_each_member's_sign": {"agree": 4, "disagree": 0}, "on_each_pair's_order": {"agree": 0, "disagree": 0, "too_close_to_tell": 6}, "mean_difference": -0.0075, "mean_absolute_difference_as_percent_of_the_mean_size": 5.9, "mean_absolute_difference_in_changes_between_members_as_percent_of_their_mean_size": null}, "RPBE-D3 against CCSD(T)-corrected": {"on_each_member's_sign": {"agree": 4, "disagree": 0}, "on_each_pair's_order": {"agree": 0, "disagree": 0, "too_close_to_tell": 6}, "mean_difference": -0.0125, "mean_absolute_difference_as_percent_of_the_mean_size": 9.8, "mean_absolute_difference_in_changes_between_members_as_percent_of_their_mean_size": null}, "HSE06-D3 against CCSD(T)-corrected": {"on_each_member's_sign": {"agree": 4, "disagree": 0}, "on_each_pair's_order": {"agree": 0, "disagree": 0, "too_close_to_tell": 6}, "mean_difference": -0.0625, "mean_absolute_difference_as_percent_of_the_mean_size": 49.0, "mean_absolute_difference_in_changes_between_members_as_percent_of_their_mean_size": null}, "ωB97M-V against CCSD(T)-corrected": {"on_each_member's_sign": {"agree": 4, "disagree": 0}, "on_each_pair's_order": {"agree": 0, "disagree": 0, "too_close_to_tell": 6}, "mean_difference": -0.02, "mean_absolute_difference_as_percent_of_the_mean_size": 15.7, "mean_absolute_difference_in_changes_between_members_as_percent_of_their_mean_size": null}}}]}